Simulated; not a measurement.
{"formula": "Y5As2O10Cl", "space_group": "C2/m", "property": "Bader charges", "method": {"name": "r²SCAN, with Bader's analysis of the density", "program": "our DFT code", "known_error": "In our tests on over 100 crystals, our DFT code's and VASP's mean charges of an element differed by 0.01 e in the median, and by about 0.3 e at most, in perchlorates, where our DFT code's match a calculation with all the electrons."}, "notes": ["Sites are numbered by element in the order of the structure's list, and are given only where an element's atoms differ by 0.05 e or more.", "A Bader charge is not an oxidation state: in a salt it's usually smaller, and in an alloy it also counts how the atoms share the space.", "Our own script averages the atoms' charges, and gives any maximum of the density on a bond between two like atoms of a non-metal or metalloid to those atoms.", "The remaining notes are on the crystal's structure and ground state.", "The gap in r²SCAN is typically 20 to 30% too narrow, by our tests."], "values": {"mean_charges_e": {"Y": 2.25, "As": 1.73, "O": -1.39, "Cl": -0.81}, "charges_of_unlike_sites_e": {"O1": -1.35, "O2": -1.44, "O3": -1.37}, "mean_basin_volumes_Å3": {"Y": 12.8, "As": 13.7, "O": 14.1, "Cl": 27.2}}, "structure": {"cell": {"a": 11.945, "b": 5.522, "c": 8.693, "beta": 115.13}, "sites": [["Y", "2a", 0, 0, 0], ["Y", "4i", 0.257, 0, 0.8793], ["Y", "4i", 0.4987, 0, 0.2907], ["As", "4i", 0.2143, 0, 0.3947], ["O", "4i", 0.3657, 0, 0.4094], ["O", "8j", 0.1198, 0.2524, 0.9115], ["O", "8j", 0.1415, 0.2379, 0.2424], ["Cl", "2c", 0, 0, 0.5]], "relaxed_in": "r²SCAN", "starting_structure": "a guess, made by putting other elements into another crystal's structure, and relaxing or resizing it with learned potentials"}, "ground_state": {"method": "r²SCAN", "program": "our DFT code", "energy_above_hull_meV_per_atom": 0, "magnetic_order": "none"}, "run_times": {"this_property": ["Our DFT code, r²SCAN single point with Bader charges (18 atoms, 192 k-points): 17 s on 16 vCPUs (Intel Xeon)."]}}